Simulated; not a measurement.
{"material": "Fm-3m Cu(111) on P-31m BaSb₂O₆(11-20)", "family": "metals on semiconductors and insulators", "design": {"substrate": "BaSb2O6", "film": "Cu", "fit": 1}, "method": "One abrupt interface between two stoichiometric slabs in vacuum, at 0 K, with the film strained to the substrate. Indices are on the axes of each space group's standard setting. Each crystal was relaxed beforehand in r²SCAN+rVV10 in VASP. The learned potential PET-MAD ranked its faces and endings, and with D3 chose the arrangement, and but for magnetic metals and some other magnets set the film's thinning and inner displacements and each slab's far face, which DFT holds as they are. r²SCAN+rVV10 in our DFT code (PAW, 480 eV, dipole correction) relaxed up to 6 Å on each side of the interface, and the same atoms of each slab alone, for up to three pairs of endings. The values are those of the pair with the highest work of separation less the cost of its two cuts, which is the potential's less what the bare slabs gain in DFT. Band edges are those of the unstrained bulk crystals in HSE06, plus any spin–orbit shift from r²SCAN in VASP, lined up by the atoms' potentials in each slab's middle, and followed to the interface along any field there.", "check_against_measurements": {"summary": "The barriers were compared with published measurements on 249 pairs, whatever face was measured and with a pair's two barriers related by its measured gap, and were 0.45 eV off for electrons and 0.53 for holes (root mean square), with the largest misses on wide gaps. Their differences between two substrates under one metal beat predicting none, though for electrons only narrowly without the gaps of over 5 eV, but those between two metals on one substrate didn't: they were 0.44 eV off against 0.38, though 70% of those measured at 0.2 eV or more had the right sign. The works were compared with those of 62 pairs, mostly from liquid drops on ceramics or glass and then raised by 28% (the median by which the solid metals' calculated surface energies exceed their liquids' measured surface tensions), and were 0.76 J/m² too high on average, most of all on nitrides, SiC and diamond, and their differences were worse than predicting none (1.04 against 0.54 J/m²). The dipole is unchecked. Where two metals' barriers were calculated to differ by 0.65 eV or more, the measured difference was typically a third of that, so a ranking of metals is the calculation's, and may not hold in real contacts. The 25 electron barriers that were calculated at 0.6 eV or less, with 1.5 eV or more for holes, were 0.5 eV too low on average. About a fifth of the library was added after this comparison: most of its magnets, ordered alloys and semimetals, every crystal of over 24 atoms, and those with Pr, Nd or a noble gas. Eleven electron barriers with those metals, seven of them Cr's, were then 0.77 eV off, or 0.43 without Cr on BN, which was 2.2 eV too low. Three more were stopped unfinished.", "properties": {"electron barrier": {"bar": "missed, with an error in a change of substrate of 0.63 eV, against a bar of 0.40 and 1.31 for predicting no change", "least_change_taken_as_resolved": "0.65 eV"}, "hole barrier": {"bar": "missed, with an error in a change of substrate of 0.80 eV, against a bar of 0.40 and 1.71 for predicting no change", "least_change_taken_as_resolved": "0.8 eV"}}, "failed": {"a barrier's change between two metals on one substrate": "an error of 0.44 eV, against a bar of 0.40 and 0.38 for predicting no change", "work of separation": "an error in a change of 1.04 J/m², against a bar of 0.45 and 0.54 for predicting no change"}}, "warnings": ["Nothing tests how far the two crystals would react in time, or whether this interface could be grown. Other faces, endings or oxygen contents can give very different values."], "caution": "Some of these results are doubtful; see the notes after them.", "substrate": {"formula": "BaSb2O6", "space_group": "P-31m", "lattice_lengths_A": [5.313, 5.313, 5.758], "face": "(11-20)", "cells_in_the_ending": 1, "outer_planes_before_relaxing": "O₂, O at 0.4 Å, BaSb₂ at 1.0 Å, O at 1.6 Å", "on_the_relaxed_bare_face": "each element's outermost atom lies at a depth of 0.0 Å for O, 1.0 Å for Ba and 1.1 Å for Sb", "hse06_gap_eV": 4.87, "r2scan_rvv10_gap_without_spin_orbit_coupling_eV": 3.77, "spin_orbit_coupling_included": true, "bare_ionisation_energy_eV": 8.59, "bare_electron_affinity_eV": 3.73}, "film": {"formula": "Cu", "space_group": "Fm-3m", "lattice_lengths_A": [3.569, 3.569, 3.569], "face": "(111)", "cells_in_the_ending": 1, "outer_planes_before_relaxing": "Cu, Cu at 2.1 Å", "note": "The lattice lengths are the unstrained crystal's, and the bare levels the strained film's.", "bare_work_function_eV": 4.89}, "fit": "19 cells of Cu(111) on 2 of BaSb₂O₆(11-20), with [5-3-2] along [1-101], in 106.0 Å² and 240 atoms; the film is strained by +4.7% and −3.4% in the plane and −0.2% along its normal", "values": {"electron_barrier_eV": 1.37, "hole_barrier_eV": 3.49, "work_of_separation_J_per_m2": 1.53, "shortest_distance_across_A": 1.87, "interface_dipole_eV": -0.21}, "standard_errors": {}, "definitions": {"electron_barrier_eV": "The substrate's conduction edge less the Fermi level.", "hole_barrier_eV": "The Fermi level less the substrate's valence edge.", "work_of_separation_J_per_m2": "The energy to part the interface into two relaxed slabs, with the film still strained.", "shortest_distance_across_A": "The shortest distance between an atom of the substrate and one of the film.", "interface_dipole_eV": "How far joining raises the film's levels against the substrate's, from where a common vacuum level puts them."}, "search": ["the learned potential PET-MAD, with D3's dispersion, relaxed 32 placings, and has a work of separation of 1.64 J/m² for this one", "BaSb₂O₆ ends, before relaxing and in one cell of its face, in O₂, O at 0.4 Å, BaSb₂ at 1.0 Å, O at 1.6 Å"], "other_endings": [], "bonding": "shortest distance across 1.87 Å (Cu–O, the film's atom first); contacts within 1.17 times their covalent radii and 0.7 Å of both atoms' shortest: Cu–O 13.2 per nm² at 1.87–2.19 Å, Cu–Sb 5.7 per nm² at 2.63–3.12 Å, Cu–Ba 0.9 per nm² at 3.73 Å", "structure": {"cell_A": [[5.758, 9.203, 0.0], [-5.758, 9.203, 0.0], [0.0, 0.0, 43.2]], "symbols": "O O O Ba Sb Sb O O O O O O Ba Sb Sb O O O O O O Ba Sb Sb O O O O O O Ba Sb Sb O O O O O O Ba Sb Sb O O O O O O Ba Sb Sb O O O O O O Ba Sb Sb O O O O O O Ba Sb Sb O O O O O O Ba Sb Sb O O O O O O Ba Sb Sb O O O O O O Ba Sb Sb O O O O O O Ba Sb Sb O O O O O O Ba Sb Sb O O O O O O Ba Sb Sb O O O Cu Cu Cu Cu Cu Cu Cu Cu Cu Cu Cu Cu Cu Cu Cu Cu Cu Cu Cu Cu Cu Cu Cu Cu Cu Cu Cu Cu Cu Cu Cu Cu Cu Cu Cu Cu Cu Cu Cu Cu Cu Cu Cu Cu Cu Cu Cu Cu Cu Cu Cu Cu Cu Cu Cu Cu Cu Cu Cu Cu Cu Cu Cu Cu Cu Cu Cu Cu Cu Cu Cu Cu Cu Cu Cu Cu Cu Cu Cu Cu Cu Cu Cu Cu Cu Cu Cu Cu Cu Cu Cu Cu Cu Cu Cu Cu Cu Cu Cu Cu Cu Cu Cu Cu Cu Cu Cu Cu Cu Cu Cu Cu Cu Cu", "substrate_atoms": 126, "positions_from_the_learned_potential_A": [[-1.78, 10.97, 6.73], [3.97, 7.44, 6.73], [-1.23, 13.8, 7.55], [-0.14, 9.2, 7.76], [3.29, 6.14, 7.86], [-2.46, 12.27, 7.86], [2.01, 4.6, 7.93], [1.86, 7.27, 8.79], [-3.89, 11.14, 8.79], [-1.61, 15.61, 9.6], [-1.61, 12.0, 9.6], [3.99, 9.2, 9.85], [0.18, 4.6, 10.28], [-2.88, 10.74, 10.49], [2.88, 7.66, 10.48], [1.72, 9.2, 11.02], [1.75, 2.83, 11.51], [1.75, 6.38, 11.51], [-1.76, 10.97, 12.13], [4.0, 7.43, 12.13], [-1.76, 13.8, 12.54], [0.0, 9.2, 13.15], [2.88, 6.14, 13.15], [-2.88, 12.27, 13.15], [1.76, 4.6, 13.76], [1.76, 7.43, 14.17], [-4.0, 10.97, 14.17], [-1.76, 15.57, 14.79], [-1.76, 12.04, 14.79], [4.0, 9.2, 15.19], [-0.0, 4.6, 15.81], [-2.88, 10.74, 15.81], [2.88, 7.67, 15.81], [1.76, 9.2, 16.42], [1.76, 2.83, 16.83], [1.76, 6.37, 16.83], [-1.76, 10.97, 17.44], [4.0, 7.43, 17.44], [-1.76, 13.8, 17.85], [-0.0, 9.2, 18.46], [2.88, 6.14, 18.46], [-2.88, 12.27, 18.46], [1.76, 4.6, 19.08], [1.8, 7.45, 19.51], [-3.94, 10.95, 19.54], [-1.73, 15.56, 20.09], [-1.71, 12.08, 20.08], [4.09, 9.26, 20.59], [-0.01, 4.6, 21.41], [-2.75, 10.76, 21.14], [2.95, 7.67, 21.12], [1.82, 9.21, 21.69], [-3.96, 11.9, 22.28], [1.72, 6.54, 22.27], [-1.58, 11.09, 22.68], [4.08, 7.38, 22.7], [-1.86, 13.87, 23.25], [-0.02, 0.09, 23.3], [2.86, 6.22, 23.9], [-2.82, 12.25, 23.9], [1.56, 4.6, 24.35], [-0.07, 7.08, 25.17], [0.56, 1.84, 25.19], [3.98, 10.97, 6.73], [-1.79, 7.44, 6.73], [-1.23, 4.6, 7.55], [5.62, 9.2, 7.76], [-2.46, 6.14, 7.86], [3.29, 12.27, 7.86], [2.01, 13.8, 7.93], [-3.89, 7.27, 8.79], [1.86, 11.14, 8.79], [-1.61, 6.41, 9.6], [-1.61, 2.8, 9.6], [-1.76, 9.2, 9.85], [0.18, 13.8, 10.28], [2.88, 10.74, 10.49], [-2.88, 7.66, 10.48], [-4.04, 9.2, 11.02], [1.75, 12.03, 11.51], [1.75, 15.58, 11.51], [4.0, 10.97, 12.13], [-1.76, 7.43, 12.13], [-1.76, 4.6, 12.54], [-0.0, 18.41, 13.15], [-2.88, 6.14, 13.15], [2.88, 12.27, 13.15], [1.76, 13.8, 13.76], [-4.0, 7.43, 14.17], [1.76, 10.97, 14.17], [-1.76, 6.37, 14.79], [-1.76, 2.83, 14.79], [-1.76, 9.2, 15.19], [0.0, 13.8, 15.81], [2.88, 10.74, 15.81], [-2.88, 7.67, 15.81], [-4.0, 9.2, 16.42], [1.76, 12.04, 16.83], [1.76, 15.57, 16.83], [4.0, 10.97, 17.44], [-1.76, 7.43, 17.44], [-1.76, 4.6, 17.85], [0.0, 18.41, 18.46], [-2.88, 6.14, 18.46], [2.88, 12.27, 18.46], [1.76, 13.8, 19.08], [-3.97, 7.46, 19.51], [1.78, 10.98, 19.51], [-1.75, 6.31, 20.11], [-1.77, 2.9, 20.15], [-1.62, 9.17, 20.58], [-0.01, 13.81, 21.25], [2.89, 10.79, 21.15], [-2.82, 7.64, 21.12], [-3.83, 9.21, 21.76], [1.63, 11.92, 22.27], [1.66, 15.72, 22.23], [3.94, 11.05, 22.82], [-1.7, 7.28, 22.7], [-2.1, 4.58, 23.27], [-0.03, 9.09, 23.35], [-2.98, 6.23, 23.88], [2.67, 12.15, 23.97], [1.26, 13.55, 24.61], [0.24, 16.8, 25.23], [1.62, 10.52, 24.92], [-2.09, 8.01, 36.47], [-2.77, 6.69, 34.46], [-1.32, 6.82, 32.44], [-2.32, 7.91, 30.43], [-2.97, 6.58, 28.34], [-1.6, 6.72, 26.27], [-0.28, 11.88, 36.47], [-0.95, 10.56, 34.46], [0.5, 10.7, 32.44], [-0.49, 11.8, 30.41], [-1.14, 10.48, 28.36], [0.26, 10.63, 26.36], [-2.4, 10.43, 36.47], [-3.07, 9.11, 34.46], [-1.62, 9.25, 32.44], [-2.6, 10.34, 30.4], [-3.31, 8.99, 28.4], [-1.84, 9.14, 26.48], [1.54, 15.76, 36.47], [0.87, 14.44, 34.46], [2.32, 14.57, 32.44], [1.34, 15.66, 30.4], [0.64, 14.33, 28.37], [2.09, 14.42, 26.38], [-0.58, 14.3, 36.47], [-1.25, 12.98, 34.46], [0.2, 13.12, 32.44], [-0.79, 14.21, 30.4], [-1.4, 12.88, 28.31], [0.0, 13.05, 26.17], [-2.7, 12.85, 36.47], [-3.37, 11.53, 34.46], [-1.93, 11.67, 32.44], [-2.89, 12.77, 30.37], [-3.56, 11.45, 28.37], [-2.09, 11.55, 26.27], [-4.52, 8.98, 36.47], [0.57, 16.86, 34.46], [-3.74, 7.79, 32.44], [-4.73, 8.88, 30.42], [0.35, 16.74, 28.42], [-3.91, 7.67, 26.29], [-0.88, 16.73, 36.47], [-1.55, 15.41, 34.46], [-0.11, 15.54, 32.44], [-1.11, 16.63, 30.4], [-1.78, 15.3, 28.39], [-0.41, 15.4, 26.35], [2.76, 6.07, 36.47], [2.08, 4.75, 34.46], [-2.23, 14.09, 32.44], [2.54, 5.97, 30.41], [1.81, 4.65, 28.33], [-2.45, 13.95, 26.43], [0.63, 4.62, 36.47], [-0.04, 3.3, 34.46], [1.41, 3.43, 32.44], [0.43, 4.53, 30.4], [-0.25, 3.19, 28.38], [1.14, 3.35, 26.29], [0.94, 2.19, 36.47], [0.26, 0.87, 34.46], [-4.05, 10.21, 32.44], [0.74, 2.11, 30.4], [0.03, 0.77, 28.42], [-4.17, 10.06, 26.43], [4.57, 9.94, 36.47], [3.9, 8.62, 34.46], [5.35, 8.76, 32.44], [4.36, 9.84, 30.43], [3.62, 8.52, 28.37], [5.01, 8.66, 26.46], [2.45, 8.49, 36.47], [1.78, 7.17, 34.46], [3.23, 7.31, 32.44], [2.24, 8.4, 30.42], [1.57, 7.05, 28.4], [2.96, 7.16, 26.32], [0.33, 7.04, 36.47], [-0.34, 5.72, 34.46], [1.1, 5.85, 32.44], [0.13, 6.94, 30.42], [-0.55, 5.62, 28.34], [0.83, 5.69, 26.21], [-1.49, 3.16, 36.47], [3.6, 11.05, 34.46], [-0.71, 1.98, 32.44], [-1.68, 3.07, 30.42], [3.42, 10.92, 28.42], [-1.01, 1.86, 26.3], [2.15, 10.91, 36.47], [1.48, 9.59, 34.46], [2.92, 9.73, 32.44], [1.94, 10.83, 30.42], [1.25, 9.51, 28.42], [2.69, 9.59, 26.33], [0.03, 9.46, 36.47], [-0.65, 8.14, 34.46], [0.8, 8.28, 32.44], [-0.19, 9.38, 30.42], [-0.88, 8.03, 28.46], [0.58, 8.22, 26.51], [-1.79, 5.59, 36.47], [-2.46, 4.27, 34.46], [-1.02, 4.4, 32.44], [-1.99, 5.5, 30.4], [3.08, 13.37, 28.43], [-1.28, 4.27, 26.38], [1.85, 13.34, 36.47], [1.17, 12.02, 34.46], [2.62, 12.15, 32.44], [1.63, 13.25, 30.42], [0.96, 11.94, 28.4], [2.5, 12.02, 26.51]], "relaxed_positions_A": [[-1.78, 10.97, 6.73], [3.97, 7.44, 6.73], [-1.23, 13.8, 7.55], [-0.14, 9.2, 7.76], [3.29, 6.14, 7.86], [-2.46, 12.27, 7.86], [2.01, 4.6, 7.93], [1.86, 7.27, 8.79], [-3.89, 11.14, 8.79], [-1.61, 15.61, 9.6], [-1.61, 12.0, 9.6], [3.99, 9.2, 9.85], [0.18, 4.6, 10.28], [-2.88, 10.74, 10.49], [2.88, 7.66, 10.48], [1.72, 9.2, 11.02], [1.75, 2.83, 11.51], [1.75, 6.38, 11.51], [-1.76, 10.97, 12.13], [4.0, 7.43, 12.13], [-1.76, 13.8, 12.54], [0.0, 9.2, 13.15], [2.88, 6.14, 13.15], [-2.88, 12.27, 13.15], [1.76, 4.6, 13.76], [1.76, 7.43, 14.17], [-4.0, 10.97, 14.17], [-1.76, 15.57, 14.79], [-1.76, 12.04, 14.79], [4.0, 9.2, 15.19], [0.0, 4.6, 15.81], [-2.88, 10.74, 15.81], [2.88, 7.67, 15.81], [1.76, 9.2, 16.42], [1.76, 2.83, 16.83], [1.76, 6.37, 16.83], [-1.76, 10.97, 17.44], [4.0, 7.43, 17.44], [-1.76, 13.8, 17.85], [0.0, 9.2, 18.46], [2.88, 6.14, 18.46], [-2.88, 12.27, 18.46], [1.76, 4.6, 19.08], [1.81, 7.45, 19.52], [-3.94, 10.98, 19.54], [-1.73, 15.55, 20.08], [-1.71, 12.11, 20.08], [4.12, 9.23, 20.56], [0.03, 4.62, 21.3], [-2.74, 10.8, 21.13], [2.98, 7.67, 21.12], [1.91, 9.23, 21.74], [-3.93, 11.95, 22.28], [1.76, 6.53, 22.26], [-1.56, 11.09, 22.69], [4.13, 7.35, 22.68], [-1.82, 13.85, 23.28], [0.02, 0.05, 23.31], [2.89, 6.23, 23.9], [-2.8, 12.24, 23.91], [1.66, 4.61, 24.47], [-0.12, 7.0, 25.18], [0.46, 1.8, 25.25], [3.98, 10.97, 6.73], [-1.79, 7.44, 6.73], [-1.23, 4.6, 7.55], [5.62, 9.2, 7.76], [-2.46, 6.14, 7.86], [3.29, 12.27, 7.86], [2.01, 13.8, 7.93], [-3.89, 7.27, 8.79], [1.86, 11.14, 8.79], [-1.61, 6.41, 9.6], [-1.61, 2.8, 9.6], [-1.76, 9.2, 9.85], [0.18, 13.8, 10.28], [2.88, 10.74, 10.49], [-2.88, 7.66, 10.48], [-4.04, 9.2, 11.02], [1.75, 12.03, 11.51], [1.75, 15.58, 11.51], [4.0, 10.97, 12.13], [-1.76, 7.43, 12.13], [-1.76, 4.6, 12.54], [0.0, 18.41, 13.15], [-2.88, 6.14, 13.15], [2.88, 12.27, 13.15], [1.76, 13.8, 13.76], [-4.0, 7.43, 14.17], [1.76, 10.97, 14.17], [-1.76, 6.37, 14.79], [-1.76, 2.83, 14.79], [-1.76, 9.2, 15.19], [0.0, 13.8, 15.81], [2.88, 10.74, 15.81], [-2.88, 7.67, 15.81], [-4.0, 9.2, 16.42], [1.76, 12.04, 16.83], [1.76, 15.57, 16.83], [4.0, 10.97, 17.44], [-1.76, 7.43, 17.44], [-1.76, 4.6, 17.85], [0.0, 18.41, 18.46], [-2.88, 6.14, 18.46], [2.88, 12.27, 18.46], [1.76, 13.8, 19.08], [-3.95, 7.47, 19.49], [1.81, 10.97, 19.53], [-1.73, 6.35, 20.07], [-1.72, 2.89, 20.08], [-1.64, 9.24, 20.51], [0.04, 13.83, 21.3], [2.97, 10.8, 21.14], [-2.79, 7.69, 21.08], [-3.82, 9.25, 21.73], [1.79, 11.97, 22.27], [1.73, 15.76, 22.2], [4.14, 11.13, 22.69], [-1.65, 7.39, 22.64], [-1.85, 4.72, 23.22], [0.05, 9.12, 23.4], [-2.91, 6.28, 23.85], [2.93, 12.32, 23.9], [1.58, 13.89, 24.39], [0.15, 16.7, 25.24], [1.5, 10.43, 25.21], [-2.18, 7.91, 36.58], [-2.85, 6.59, 34.57], [-1.4, 6.73, 32.54], [-2.4, 7.82, 30.51], [-3.06, 6.47, 28.36], [-1.69, 6.62, 26.27], [-0.36, 11.79, 36.58], [-1.03, 10.47, 34.57], [0.41, 10.6, 32.54], [-0.57, 11.71, 30.51], [-1.27, 10.39, 28.47], [0.07, 10.5, 26.48], [-2.48, 10.34, 36.58], [-3.16, 9.02, 34.57], [-1.71, 9.15, 32.54], [-2.7, 10.25, 30.5], [-3.42, 8.89, 28.48], [-1.97, 9.04, 26.54], [1.46, 15.66, 36.58], [0.78, 14.34, 34.57], [2.23, 14.48, 32.54], [1.27, 15.58, 30.48], [0.55, 14.25, 28.46], [1.9, 14.27, 26.39], [-0.66, 14.21, 36.58], [-1.34, 12.89, 34.57], [0.11, 13.03, 32.54], [-0.87, 14.13, 30.5], [-1.58, 12.79, 28.48], [-0.2, 12.91, 26.49], [-2.78, 12.76, 36.58], [-3.46, 11.44, 34.57], [-2.01, 11.57, 32.54], [-3.0, 12.68, 30.49], [-3.69, 11.35, 28.46], [-2.24, 11.45, 26.37], [-4.6, 8.88, 36.58], [0.48, 16.77, 34.57], [-3.83, 7.7, 32.54], [-4.82, 8.8, 30.51], [0.28, 16.66, 28.47], [-4.0, 7.56, 26.31], [-0.97, 16.63, 36.58], [-1.64, 15.31, 34.57], [-0.19, 15.45, 32.54], [-1.17, 16.55, 30.49], [-1.85, 15.21, 28.45], [-0.47, 15.28, 26.36], [2.67, 5.98, 36.58], [2.0, 4.66, 34.57], [-2.31, 13.99, 32.54], [2.47, 5.88, 30.49], [1.72, 4.56, 28.41], [-2.57, 13.86, 26.5], [0.55, 4.52, 36.58], [-0.12, 3.2, 34.57], [1.32, 3.34, 32.54], [0.34, 4.44, 30.49], [-0.36, 3.11, 28.47], [1.02, 3.25, 26.41], [0.85, 2.1, 36.58], [0.18, 0.78, 34.57], [-4.13, 10.12, 32.54], [0.64, 2.02, 30.5], [-0.07, 0.68, 28.49], [-4.29, 9.96, 26.48], [4.49, 9.85, 36.58], [3.82, 8.53, 34.57], [5.26, 8.67, 32.54], [4.27, 9.76, 30.51], [3.55, 8.43, 28.46], [4.95, 8.55, 26.51], [2.37, 8.4, 36.58], [1.69, 7.08, 34.57], [3.14, 7.21, 32.54], [2.16, 8.31, 30.51], [1.49, 6.96, 28.46], [2.9, 7.06, 26.39], [0.25, 6.94, 36.58], [-0.43, 5.62, 34.57], [1.02, 5.76, 32.54], [0.04, 6.85, 30.49], [-0.63, 5.55, 28.37], [0.73, 5.58, 26.21], [-1.57, 3.07, 36.58], [3.51, 10.95, 34.57], [-0.8, 1.89, 32.54], [-1.78, 2.99, 30.5], [3.3, 10.85, 28.46], [-1.09, 1.76, 26.4], [2.06, 10.82, 36.58], [1.39, 9.5, 34.57], [2.84, 9.64, 32.54], [1.86, 10.73, 30.5], [1.15, 9.4, 28.5], [2.62, 9.45, 26.41], [-0.06, 9.37, 36.58], [-0.73, 8.05, 34.57], [0.72, 8.18, 32.54], [-0.28, 9.29, 30.52], [-0.98, 7.94, 28.52], [0.49, 8.09, 26.57], [-1.88, 5.49, 36.58], [-2.55, 4.17, 34.57], [-1.1, 4.31, 32.54], [-2.07, 5.41, 30.46], [2.95, 13.27, 28.45], [-1.43, 4.17, 26.48], [1.76, 13.24, 36.58], [1.09, 11.92, 34.57], [2.54, 12.06, 32.54], [1.56, 13.16, 30.51], [0.86, 11.83, 28.49], [2.29, 11.88, 26.44]], "largest_force_eV_per_A": 0.03}, "notes_on_the_results": {"known_limit": "Against measurements of liquid metals on crystals with a gap, this method's works of separation did worse than predicting no change. They are those of ideal, clean faces, and can be many times the measured ones, above all on diamond, SiC and nitrides. ", "warnings": ["The joined cell has rearranged, moving an atom of O in BaSb₂O₆ by 2.0 Å, and another search could end elsewhere.", "The crystals have begun to react or mix, and the values include that. These atoms have lost at least half of their shortest bonds to their own crystal, and are bonded to the other: 4 O of BaSb₂O₆ (from Sb to Cu)."]}, "run_times": ["structure search with the learned potential PET-MAD and D3 (240 atoms): 916 s on 16 vCPUs (Intel Xeon).", "r²SCAN+rVV10 potentials and edges of a bulk crystal in our DFT code (9 atoms): 5 s on 16 vCPUs (AMD EPYC).", "HSE06 band edges of a bulk crystal in our DFT code (9 atoms): 8 s on 16 vCPUs (AMD EPYC).", "r²SCAN+rVV10 relaxation of a slab in our DFT code, 3 runs (114 to 240 atoms): 77 to 1,600 s each on 16 vCPUs (AMD EPYC).", "r²SCAN+rVV10 single point of a slab in our DFT code (240 atoms): 1,172 s on 60 vCPUs (Intel Xeon).", "r²SCAN+rVV10 single point of a slab in our DFT code, 2 runs (114 to 126 atoms): 167 to 214 s each on 16 vCPUs (AMD EPYC)."]}